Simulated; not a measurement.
{"material": "P6₃mc BeO(10-10) on P4/nmm SnO(001)", "family": "junctions of semiconductors and insulators", "design": {"substrate": "SnO", "film": "BeO", "fit": 1}, "method": "One abrupt interface between two stoichiometric slabs in vacuum, at 0 K, with the film strained to the substrate. Each crystal was relaxed beforehand in r²SCAN+rVV10 in VASP. The learned potential PET-MAD ranked its faces and endings, and with D3 chose the arrangement, and but for a ferromagnet set the film's thinning and inner displacements and each slab's far face, which DFT holds as they are. r²SCAN+rVV10 in our DFT code (PAW, 480 eV, dipole correction) relaxed up to 6 Å on each side of the interface, and the same atoms of each slab alone, for up to three pairs of endings. The values are those of the pair with the highest work of separation less what its two cuts cost in the potential. Band edges are those of the unstrained bulk crystals in HSE06, plus any spin–orbit shift from r²SCAN in VASP, lined up by the atoms' potentials in each slab's middle, and followed to the interface along any field there.", "check_against_measurements": {"summary": "The valence offsets were compared with published measurements on 103 pairs, whatever face was measured, and the conduction offsets on 40, many of them derived from measured gaps. They were 0.91 and 0.93 eV off (root mean square). Half of the valence offsets were within 0.38 eV, but 19 missed by over 1 eV, and the worst by 3.9 eV. Sorted afterwards, those with a face that is said to be made neutral by a partly filled plane, or with a warning of a field, did no better than predicting no change, and those with a gap of over 6 eV were about 1.2 eV off. The work and the dipole are unchecked. About a fifth of the library was added after this comparison: most of its magnets, ordered alloys and semimetals, every crystal of over 24 atoms, and those with Pr, Nd or a noble gas.", "properties": {"valence offset": {"bar": "missed, with a mean error in a change of 0.92 eV, against a bar of 0.35 and 1.76 for predicting no change", "least_change_taken_as_resolved": "0.95 eV"}, "conduction offset": {"bar": "missed, with a mean error in a change of 0.70 eV, against a bar of 0.35 and 1.42 for predicting no change", "least_change_taken_as_resolved": "0.95 eV"}}}, "warnings": ["Nothing tests whether the two crystals would react, or whether this interface could be grown. Other faces, endings or oxygen contents can give very different values."], "caution": "Some of these results are doubtful; see the notes after them.", "substrate": {"formula": "SnO", "space_group": "P4/nmm", "lattice_lengths_A": [3.797, 3.797, 4.771], "face": "(001)", "cells_in_the_ending": 1, "outer_planes_before_relaxing": "Sn, O₂ at 1.2 Å, Sn at 2.3 Å", "hse06_gap_eV": 0.24, "spin_orbit_coupling_included": true, "bare_ionisation_energy_eV": 4.37, "bare_electron_affinity_eV": 4.13}, "film": {"formula": "BeO", "space_group": "P6_3mc", "lattice_lengths_A": [2.689, 2.689, 4.366], "face": "(10-10)", "cells_in_the_ending": 1, "outer_planes_before_relaxing": "BeO, BeO at 0.8 Å, BeO at 2.3 Å", "hse06_gap_eV": 9.59, "spin_orbit_coupling_included": false, "bare_ionisation_energy_eV": 8.5, "bare_electron_affinity_eV": -1.1}, "fit": "6 cells of BeO(10-10) on 5 of SnO(001), with [1-210] along [110], in 72.1 Å² and 268 atoms; the film is strained by +2.5% and −0.1% in the plane and −0.3% along its normal", "values": {"valence_offset_eV": -3.97, "conduction_offset_eV": 5.39, "work_of_separation_J_per_m2": 0.28, "shortest_distance_across_A": 3.2, "interface_dipole_eV": 0.16, "alignment": "straddling (type I), with the lower conduction edge in SnO and the higher valence edge in SnO"}, "standard_errors": {}, "definitions": {"valence_offset_eV": "The film's valence edge less the substrate's.", "conduction_offset_eV": "The film's conduction edge less the substrate's.", "work_of_separation_J_per_m2": "The energy to part the interface into two relaxed slabs, with the film still strained.", "shortest_distance_across_A": "The shortest distance between an atom of the substrate and one of the film.", "interface_dipole_eV": "How far joining raises the film's levels against the substrate's, from where a common vacuum level puts them."}, "search": ["the learned potential PET-MAD, with D3's dispersion, relaxed 32 placings, and has a work of separation of 0.39 J/m² for this one", "SnO ends, before relaxing and in one cell of its face, in Sn, O₂ at 1.2 Å, Sn at 2.3 Å", "BeO ends, before relaxing and in one cell of its face, in BeO, BeO at 0.8 Å, BeO at 2.3 Å"], "other_endings": [], "bonding": "shortest distance across 3.20 Å (O–Sn, the film's atom first); contacts within 1.17 times their covalent radii and 0.7 Å of both atoms' shortest: none", "structure": {"cell_A": [[3.797, 3.797, 0.0], [-11.392, 7.594, 0.0], [0.0, 0.0, 53.76]], "symbols": "Sn O O Sn Sn O O Sn Sn O O Sn Sn O O Sn Sn O O Sn Sn O O Sn Sn O O Sn Sn O O Sn Sn O O Sn Sn O O Sn Sn O O Sn Sn O O Sn Sn O O Sn Sn O O Sn Sn O O Sn Sn O O Sn Sn O O Sn Sn O O Sn Sn O O Sn Sn O O Sn Sn O O Sn Sn O O Sn Sn O O Sn Sn O O Sn Sn O O Sn Be O Be O Be O Be O Be O Be O Be O Be O Be O Be O Be O Be O Be O Be O Be O Be O Be O Be O Be O Be O Be O Be O Be O Be O Be O Be O Be O Be O Be O Be O Be O Be O Be O Be O Be O Be O Be O Be O Be O Be O Be O Be O Be O Be O Be O Be O Be O Be O Be O Be O Be O Be O Be O Be O Be O Be O Be O Be O Be O Be O Be O Be O Be O Be O Be O Be O Be O Be O Be O Be O Be O Be O Be O Be O Be O Be O Be O Be O Be O Be O Be O Be O Be O Be O", "substrate_atoms": 100, "positions_from_the_learned_potential_A": [[-7.6, 9.5, 7.26], [-7.6, 7.6, 8.42], [-5.7, 9.5, 8.42], [-5.7, 7.6, 9.57], [-7.59, 9.49, 12.16], [-7.59, 7.59, 13.32], [-5.7, 9.49, 13.32], [-5.7, 7.59, 14.47], [-7.59, 9.49, 16.94], [-7.59, 7.59, 18.09], [-5.7, 9.49, 18.09], [-5.7, 7.59, 19.24], [-7.59, 9.49, 21.71], [-7.59, 7.59, 22.86], [-5.7, 9.49, 22.86], [-5.7, 7.59, 24.01], [-7.6, 9.52, 26.65], [-7.57, 7.6, 27.68], [-5.68, 9.49, 27.73], [-5.74, 7.61, 28.97], [-3.8, 5.7, 7.26], [-3.8, 3.8, 8.42], [-1.9, 5.7, 8.42], [-1.9, 3.8, 9.57], [-3.8, 5.7, 12.16], [-3.8, 3.8, 13.32], [-1.9, 5.7, 13.32], [-1.9, 3.8, 14.47], [-3.8, 5.7, 16.94], [-3.8, 3.8, 18.09], [-1.9, 5.7, 18.09], [-1.9, 3.8, 19.24], [-3.8, 5.7, 21.71], [-3.8, 3.8, 22.86], [-1.9, 5.7, 22.86], [-1.9, 3.8, 24.01], [-3.84, 5.69, 26.66], [-3.83, 3.78, 27.71], [-1.92, 5.69, 27.7], [-1.98, 3.84, 29.02], [-7.6, 5.7, 7.26], [-3.8, 7.6, 8.42], [-5.7, 5.7, 8.42], [-5.7, 3.8, 9.57], [-7.59, 5.7, 12.16], [-3.8, 7.59, 13.32], [-5.7, 5.7, 13.32], [-1.9, 7.59, 14.47], [-7.59, 5.7, 16.94], [-3.8, 7.59, 18.09], [-5.7, 5.7, 18.09], [-1.9, 7.59, 19.24], [-7.59, 5.7, 21.71], [-3.8, 7.59, 22.86], [-5.7, 5.7, 22.86], [-1.9, 7.59, 24.01], [-7.58, 5.66, 26.67], [-3.82, 7.56, 27.9], [-5.73, 5.67, 27.92], [-1.89, 7.53, 28.95], [-0.0, 1.9, 7.26], [3.79, 3.8, 8.42], [1.89, 1.9, 8.42], [-9.5, 7.6, 9.57], [-0.0, 1.9, 12.16], [0.0, 0.0, 13.32], [1.9, 1.9, 13.32], [-9.49, 7.59, 14.47], [-0.0, 1.9, 16.94], [0.0, 0.0, 18.09], [1.9, 1.9, 18.09], [-9.49, 7.59, 19.24], [-0.0, 1.9, 21.71], [0.0, 0.0, 22.86], [1.9, 1.9, 22.86], [-9.49, 7.59, 24.01], [-0.02, 1.91, 26.77], [0.01, 0.01, 27.9], [1.91, 1.92, 27.86], [-9.43, 7.57, 28.97], [-0.0, 5.7, 7.26], [-0.01, 3.8, 8.42], [-1.9, 1.9, 8.42], [1.89, 3.8, 9.57], [-0.0, 5.7, 12.16], [-0.0, 3.8, 13.32], [-1.9, 1.9, 13.32], [1.9, 3.8, 14.47], [-0.0, 5.7, 16.94], [-0.0, 3.8, 18.09], [-1.9, 1.9, 18.09], [1.9, 3.8, 19.24], [-0.0, 5.7, 21.71], [-0.0, 3.8, 22.86], [-1.9, 1.9, 22.86], [1.9, 3.8, 24.01], [0.01, 5.65, 26.68], [-0.02, 3.79, 27.94], [-1.92, 1.89, 27.93], [1.91, 3.78, 29.04], [-9.32, 9.09, 46.29], [1.02, 2.55, 46.5], [1.56, 3.91, 45.88], [0.36, 5.11, 45.83], [-8.28, 9.95, 44.2], [1.94, 3.53, 44.23], [0.6, 2.97, 43.48], [-0.59, 4.16, 43.48], [-9.22, 8.99, 41.93], [0.99, 2.58, 41.93], [1.54, 3.93, 41.16], [0.35, 5.11, 41.16], [-8.27, 9.94, 39.61], [1.94, 3.53, 39.61], [0.59, 2.98, 38.83], [-0.59, 4.16, 38.84], [-9.22, 8.99, 37.29], [0.99, 2.58, 37.29], [1.54, 3.93, 36.51], [0.35, 5.11, 36.51], [-8.26, 9.93, 34.97], [1.94, 3.53, 34.96], [-1.32, 1.08, 34.25], [-2.49, 2.26, 34.21], [-9.19, 8.98, 32.59], [1.0, 2.58, 32.62], [1.46, 4.02, 32.1], [0.39, 5.08, 31.92], [-6.16, 5.93, 46.29], [-7.21, 6.98, 46.5], [-6.67, 8.34, 45.88], [-7.87, 9.54, 45.83], [-5.11, 6.78, 44.2], [-6.29, 7.96, 44.23], [-7.62, 7.4, 43.48], [-8.82, 8.59, 43.48], [-6.05, 5.82, 41.93], [-7.24, 7.01, 41.93], [-6.68, 8.36, 41.16], [-7.87, 9.54, 41.16], [-5.1, 6.77, 39.61], [-6.29, 7.96, 39.61], [-7.63, 7.41, 38.83], [-8.82, 8.59, 38.84], [-6.05, 5.82, 37.29], [-7.24, 7.01, 37.29], [-6.68, 8.36, 36.51], [-7.87, 9.54, 36.51], [-5.09, 6.76, 34.97], [-6.28, 7.96, 34.96], [-5.75, 9.31, 34.25], [-6.92, 10.48, 34.22], [-6.03, 5.81, 32.57], [-7.23, 7.01, 32.61], [-6.78, 8.45, 32.13], [-7.84, 9.51, 31.92], [-2.99, 2.76, 46.29], [-4.05, 3.82, 46.5], [-3.51, 5.18, 45.88], [-4.71, 6.38, 45.83], [-1.95, 3.62, 44.2], [-3.12, 4.79, 44.23], [-4.46, 4.23, 43.48], [-5.66, 5.43, 43.48], [-2.89, 2.66, 41.93], [-4.07, 3.85, 41.93], [-3.52, 5.19, 41.16], [-4.71, 6.38, 41.16], [-1.94, 3.61, 39.61], [-3.12, 4.8, 39.61], [-4.47, 4.24, 38.83], [-5.66, 5.43, 38.84], [-2.89, 2.66, 37.29], [-4.07, 3.85, 37.29], [-3.52, 5.19, 36.51], [-4.71, 6.38, 36.51], [-1.93, 3.6, 34.96], [-3.12, 4.8, 34.95], [-2.58, 6.15, 34.24], [-3.75, 7.32, 34.21], [-2.87, 2.63, 32.57], [-4.07, 3.84, 32.59], [-3.61, 5.29, 32.16], [-4.67, 6.34, 31.92], [-7.42, 10.99, 46.29], [-0.88, 0.66, 46.5], [-0.34, 2.01, 45.88], [-1.54, 3.21, 45.83], [-10.18, 8.05, 44.2], [0.04, 1.63, 44.23], [-1.3, 1.07, 43.48], [-2.49, 2.26, 43.48], [-7.32, 10.89, 41.93], [-0.91, 0.68, 41.93], [-0.35, 2.03, 41.16], [-1.54, 3.21, 41.16], [-10.17, 8.04, 39.61], [0.04, 1.63, 39.61], [-1.3, 1.08, 38.83], [-2.49, 2.26, 38.84], [-7.32, 10.89, 37.29], [-0.91, 0.68, 37.29], [-0.35, 2.03, 36.51], [-1.54, 3.21, 36.51], [-10.16, 8.03, 34.97], [0.04, 1.63, 34.96], [0.59, 2.99, 34.25], [-0.59, 4.16, 34.21], [-7.31, 10.86, 32.59], [-0.9, 0.67, 32.62], [-0.45, 2.12, 32.2], [-1.5, 3.17, 31.95], [-4.26, 7.83, 46.29], [-5.31, 8.88, 46.5], [-8.57, 6.44, 45.88], [-9.77, 7.64, 45.83], [-7.01, 4.89, 44.2], [-8.19, 6.06, 44.23], [-5.73, 9.29, 43.48], [-6.92, 10.49, 43.48], [-4.15, 7.72, 41.93], [-5.34, 8.91, 41.93], [-8.58, 6.46, 41.16], [-9.77, 7.64, 41.16], [-7.0, 4.87, 39.61], [-8.19, 6.06, 39.61], [-5.73, 9.31, 38.83], [-6.92, 10.49, 38.84], [-4.15, 7.72, 37.29], [-5.34, 8.91, 37.29], [-8.58, 6.46, 36.51], [-9.77, 7.64, 36.51], [-6.99, 4.86, 34.96], [-8.18, 6.06, 34.96], [-7.64, 7.42, 34.25], [-8.81, 8.59, 34.22], [-4.14, 7.71, 32.57], [-5.34, 8.9, 32.61], [-8.68, 6.56, 32.17], [-9.75, 7.62, 31.98], [-1.09, 4.66, 46.29], [-2.15, 5.72, 46.5], [-1.61, 7.08, 45.88], [-6.61, 4.48, 45.83], [-0.05, 5.52, 44.2], [-1.22, 6.69, 44.23], [-2.56, 6.13, 43.48], [-3.76, 7.33, 43.48], [-0.99, 4.56, 41.93], [-2.18, 5.75, 41.93], [-1.62, 7.09, 41.16], [-6.61, 4.48, 41.16], [-0.04, 5.51, 39.61], [-1.23, 6.7, 39.61], [-2.57, 6.14, 38.83], [-3.76, 7.33, 38.84], [-0.99, 4.56, 37.29], [-2.18, 5.75, 37.29], [-1.62, 7.09, 36.51], [-6.61, 4.48, 36.51], [-0.03, 5.5, 34.97], [-1.22, 6.69, 34.95], [-4.48, 4.25, 34.24], [-5.65, 5.42, 34.21], [-0.96, 4.54, 32.57], [-2.16, 5.74, 32.59], [-1.72, 7.19, 32.11], [-6.59, 4.46, 31.94]], "relaxed_positions_A": [[-7.6, 9.5, 7.26], [-7.6, 7.6, 8.42], [-5.7, 9.5, 8.42], [-5.7, 7.6, 9.57], [-7.59, 9.49, 12.16], [-7.59, 7.59, 13.32], [-5.7, 9.49, 13.32], [-5.7, 7.59, 14.47], [-7.59, 9.49, 16.94], [-7.59, 7.59, 18.09], [-5.7, 9.49, 18.09], [-5.7, 7.59, 19.24], [-7.59, 9.49, 21.71], [-7.59, 7.59, 22.86], [-5.7, 9.49, 22.86], [-5.7, 7.59, 24.01], [-7.6, 9.51, 26.49], [-7.58, 7.59, 27.59], [-5.69, 9.48, 27.61], [-5.74, 7.63, 28.86], [-3.8, 5.7, 7.26], [-3.8, 3.8, 8.42], [-1.9, 5.7, 8.42], [-1.9, 3.8, 9.57], [-3.8, 5.7, 12.16], [-3.8, 3.8, 13.32], [-1.9, 5.7, 13.32], [-1.9, 3.8, 14.47], [-3.8, 5.7, 16.94], [-3.8, 3.8, 18.09], [-1.9, 5.7, 18.09], [-1.9, 3.8, 19.24], [-3.8, 5.7, 21.71], [-3.8, 3.8, 22.86], [-1.9, 5.7, 22.86], [-1.9, 3.8, 24.01], [-3.83, 5.72, 26.54], [-3.81, 3.8, 27.6], [-1.9, 5.71, 27.58], [-1.95, 3.85, 28.84], [-7.6, 5.7, 7.26], [-3.8, 7.6, 8.42], [-5.7, 5.7, 8.42], [-5.7, 3.8, 9.57], [-7.59, 5.7, 12.16], [-3.8, 7.59, 13.32], [-5.7, 5.7, 13.32], [-1.9, 7.59, 14.47], [-7.59, 5.7, 16.94], [-3.8, 7.59, 18.09], [-5.7, 5.7, 18.09], [-1.9, 7.59, 19.24], [-7.59, 5.7, 21.71], [-3.8, 7.59, 22.86], [-5.7, 5.7, 22.86], [-1.9, 7.59, 24.01], [-7.56, 5.66, 26.55], [-3.81, 7.58, 27.8], [-5.7, 5.68, 27.8], [-1.85, 7.54, 28.84], [-0.0, 1.9, 7.26], [3.79, 3.8, 8.42], [1.89, 1.9, 8.42], [-9.5, 7.6, 9.57], [0.0, 1.9, 12.16], [0.0, 0.0, 13.32], [1.9, 1.9, 13.32], [-9.49, 7.59, 14.47], [0.0, 1.9, 16.94], [0.0, 0.0, 18.09], [1.9, 1.9, 18.09], [-9.49, 7.59, 19.24], [0.0, 1.9, 21.71], [0.0, 0.0, 22.86], [1.9, 1.9, 22.86], [-9.49, 7.59, 24.01], [-0.02, 1.91, 26.58], [-0.01, -0.0, 27.71], [1.9, 1.91, 27.7], [-9.46, 7.57, 28.81], [-0.0, 5.7, 7.26], [-0.01, 3.8, 8.42], [-1.9, 1.9, 8.42], [1.89, 3.8, 9.57], [0.0, 5.7, 12.16], [0.0, 3.8, 13.32], [-1.9, 1.9, 13.32], [1.9, 3.8, 14.47], [0.0, 5.7, 16.94], [0.0, 3.8, 18.09], [-1.9, 1.9, 18.09], [1.9, 3.8, 19.24], [0.0, 5.7, 21.71], [0.0, 3.8, 22.86], [-1.9, 1.9, 22.86], [1.9, 3.8, 24.01], [0.02, 5.67, 26.52], [0.0, 3.8, 27.75], [-1.9, 1.89, 27.77], [1.91, 3.78, 28.87], [-9.32, 9.09, 46.3], [1.02, 2.55, 46.51], [1.56, 3.91, 45.89], [0.36, 5.11, 45.84], [-8.27, 9.95, 44.21], [1.94, 3.52, 44.24], [0.61, 2.96, 43.49], [-0.59, 4.16, 43.49], [-9.21, 8.99, 41.94], [0.99, 2.58, 41.94], [1.55, 3.92, 41.17], [0.36, 5.11, 41.17], [-8.26, 9.94, 39.62], [1.94, 3.53, 39.62], [0.6, 2.98, 38.85], [-0.59, 4.16, 38.85], [-9.21, 8.99, 37.3], [0.99, 2.58, 37.3], [1.55, 3.92, 36.52], [0.36, 5.11, 36.53], [-8.25, 9.92, 34.97], [1.94, 3.53, 34.97], [-1.32, 1.08, 34.24], [-2.49, 2.26, 34.22], [-9.19, 8.98, 32.57], [1.0, 2.58, 32.61], [1.46, 4.02, 32.06], [0.38, 5.09, 31.92], [-6.15, 5.93, 46.3], [-7.21, 6.98, 46.51], [-6.67, 8.34, 45.89], [-7.87, 9.54, 45.84], [-5.11, 6.78, 44.21], [-6.28, 7.95, 44.24], [-7.62, 7.39, 43.49], [-8.82, 8.59, 43.49], [-6.05, 5.82, 41.94], [-7.23, 7.01, 41.94], [-6.68, 8.35, 41.17], [-7.87, 9.54, 41.17], [-5.1, 6.77, 39.62], [-6.29, 7.96, 39.62], [-7.63, 7.41, 38.85], [-8.82, 8.59, 38.85], [-6.05, 5.82, 37.3], [-7.23, 7.01, 37.3], [-6.68, 8.35, 36.52], [-7.87, 9.54, 36.53], [-5.09, 6.76, 34.97], [-6.28, 7.96, 34.97], [-5.74, 9.31, 34.24], [-6.92, 10.48, 34.23], [-6.03, 5.81, 32.56], [-7.23, 7.01, 32.61], [-6.77, 8.45, 32.1], [-7.84, 9.51, 31.93], [-2.99, 2.76, 46.3], [-4.04, 3.82, 46.51], [-3.5, 5.17, 45.89], [-4.7, 6.37, 45.84], [-1.94, 3.62, 44.21], [-3.12, 4.79, 44.24], [-4.46, 4.23, 43.49], [-5.65, 5.42, 43.49], [-2.88, 2.66, 41.94], [-4.07, 3.84, 41.94], [-3.51, 5.19, 41.17], [-4.7, 6.37, 41.17], [-1.93, 3.61, 39.62], [-3.12, 4.79, 39.62], [-4.46, 4.24, 38.85], [-5.65, 5.43, 38.85], [-2.88, 2.66, 37.3], [-4.07, 3.84, 37.3], [-3.51, 5.19, 36.52], [-4.7, 6.37, 36.53], [-1.92, 3.59, 34.96], [-3.12, 4.8, 34.96], [-2.57, 6.15, 34.23], [-3.75, 7.32, 34.22], [-2.87, 2.64, 32.56], [-4.07, 3.84, 32.6], [-3.61, 5.28, 32.13], [-4.67, 6.34, 31.93], [-7.42, 10.99, 46.3], [-0.88, 0.65, 46.51], [-0.34, 2.01, 45.89], [-1.54, 3.21, 45.84], [-10.17, 8.05, 44.21], [0.05, 1.62, 44.24], [-1.29, 1.06, 43.49], [-2.49, 2.26, 43.49], [-7.31, 10.88, 41.94], [-0.91, 0.68, 41.94], [-0.35, 2.03, 41.17], [-1.54, 3.21, 41.17], [-10.16, 8.04, 39.62], [0.04, 1.63, 39.62], [-1.3, 1.08, 38.85], [-2.49, 2.26, 38.85], [-7.31, 10.88, 37.3], [-0.91, 0.68, 37.3], [-0.35, 2.03, 36.52], [-1.54, 3.21, 36.53], [-10.15, 8.03, 34.96], [0.04, 1.63, 34.97], [0.59, 2.99, 34.24], [-0.58, 4.16, 34.22], [-7.31, 10.86, 32.57], [-0.91, 0.67, 32.62], [-0.44, 2.11, 32.17], [-1.5, 3.17, 31.97], [-4.25, 7.82, 46.3], [-5.31, 8.88, 46.51], [-8.56, 6.44, 45.89], [-9.77, 7.64, 45.84], [-7.01, 4.88, 44.21], [-8.18, 6.06, 44.24], [-5.72, 9.29, 43.49], [-6.92, 10.49, 43.49], [-4.15, 7.72, 41.94], [-5.34, 8.91, 41.94], [-8.58, 6.46, 41.17], [-9.77, 7.64, 41.17], [-7.0, 4.87, 39.62], [-8.18, 6.06, 39.62], [-5.73, 9.3, 38.85], [-6.92, 10.49, 38.85], [-4.15, 7.72, 37.3], [-5.34, 8.91, 37.3], [-8.58, 6.46, 36.52], [-9.77, 7.64, 36.53], [-6.99, 4.86, 34.96], [-8.18, 6.06, 34.97], [-7.64, 7.42, 34.24], [-8.81, 8.59, 34.23], [-4.14, 7.71, 32.56], [-5.34, 8.91, 32.61], [-8.68, 6.56, 32.16], [-9.74, 7.62, 31.99], [-1.09, 4.66, 46.3], [-2.15, 5.72, 46.51], [-1.6, 7.07, 45.89], [-6.6, 4.48, 45.84], [-0.05, 5.52, 44.21], [-1.22, 6.69, 44.24], [-2.56, 6.13, 43.49], [-3.75, 7.32, 43.49], [-0.98, 4.56, 41.94], [-2.17, 5.74, 41.94], [-1.62, 7.09, 41.17], [-6.6, 4.48, 41.17], [-0.04, 5.51, 39.62], [-1.22, 6.69, 39.62], [-2.57, 6.14, 38.85], [-3.76, 7.32, 38.85], [-0.98, 4.56, 37.3], [-2.17, 5.74, 37.3], [-1.62, 7.09, 36.52], [-6.6, 4.48, 36.53], [-0.03, 5.49, 34.96], [-1.22, 6.69, 34.97], [-4.48, 4.25, 34.23], [-5.65, 5.42, 34.22], [-0.96, 4.54, 32.56], [-2.17, 5.75, 32.6], [-1.72, 7.19, 32.08], [-6.59, 4.46, 31.95]], "largest_force_eV_per_A": 0.063}, "notes_on_the_results": {"warnings": ["r²SCAN all but closes SnO's gap, so its edges are less sure."]}, "run_times": ["structure search with the learned potential PET-MAD and D3 (268 atoms): 801 s on 16 vCPUs (AMD EPYC).", "r²SCAN+rVV10 potentials and edges of a bulk crystal in our DFT code, 2 runs (4 atoms): 3 to 7 s each on 16 vCPUs (AMD EPYC, Intel Xeon).", "HSE06 band edges of a bulk crystal in our DFT code, 2 runs (4 atoms): 4 to 8 s each on 16 vCPUs (AMD EPYC).", "r²SCAN+rVV10 relaxation of a slab in our DFT code, 3 runs (100 to 268 atoms): 93 to 884 s each on 16 vCPUs (AMD EPYC).", "r²SCAN+rVV10 single point of a slab in our DFT code, 3 runs (100 to 268 atoms): 59 to 251 s each on 16 vCPUs (AMD EPYC)."]}